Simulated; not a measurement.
{"formula": "Ti3Mn5P4", "space_group": "Pm", "property": "plasma frequency and Fermi velocity", "method": {"name": "r²SCAN", "program": "The DFT code and BoltzTraP2 26.3.1", "known_error": "In our tests on 28 metals, its plasma frequencies missed the measured ones by 13% in the median and were mostly too high, most of all in the magnets Fe and FeSn, at 1.7 and 2.6 times the measured."}, "notes": ["BoltzTraP2 interpolated the bands from 950 irreducible k-points. The sums over the Fermi surface are at 300 K, without spin–orbit coupling. The plasma frequency is Drude's, unscreened. All electrons are taken to have one mean free path λ, which isn't calculated. Correlations that make electrons heavier are left out.", "These are the figures of the magnetic order that is given, and can change much with that order.", "The remaining notes are on the crystal's structure and ground state.", "r²SCAN can give a metal moments that are too large, or that the real one lacks, and can choose the wrong order.", "r²SCAN's large moments on Mn made several metals' volumes over 5% too large in our tests."], "caution": "The crystal's structure or ground state is in some doubt; see the notes after the results.", "structure": {"cell": {"a": 6.128, "b": 3.49, "c": 7.206, "beta": 90.03}, "sites": [["Ti", "1a", 0, 0, 0], ["Ti", "1a", 0.5045, 0, 0.1564], ["Ti", "1b", 0.5782, 0.5, 0.4967], ["Mn", "1a", 0.3982, 0, 0.7667], ["Mn", "1a", 0.9011, 0, 0.3894], ["Mn", "1b", 0.0772, 0.5, 0.6584], ["Mn", "1b", 0.1775, 0.5, 0.2692], ["Mn", "1b", 0.6791, 0.5, 0.8859], ["P", "1a", 0.2804, 0, 0.4613], ["P", "1a", 0.7796, 0, 0.6937], ["P", "1b", 0.3007, 0.5, 0.962], ["P", "1b", 0.7996, 0.5, 0.195]], "relaxed_in": "r²SCAN", "starting_structure": "a guess, made by putting other elements into another crystal's structure, and relaxing or resizing it with learned potentials"}, "values": {"plasma_frequency_eV": 2.01, "rms_fermi_velocity_1e5_m_per_s": 1.98, "resistivity_times_mean_free_path_1e-16_ohm_m2": 26.0, "lowest_plasma_frequency_eV": 1.77, "highest_plasma_frequency_eV": 2.33, "resistivity_times_mean_free_path_along_best_axis_1e-16_ohm_m2": 19.8, "resistivity_times_mean_free_path_along_worst_axis_1e-16_ohm_m2": 32.7, "spin_polarisation_of_current_percent": -22}, "ground_state": {"method": "r²SCAN", "program": "dft", "energy_above_hull_meV_per_atom": 14, "magnetic_order": "ferrimagnetic", "kind_of_order_is_decided_in_this_method": false}, "notes_on_the_results": {"notes": ["The plasma frequency is 2.33 eV at 16° from the normal to the bc plane, 1.87 along b and 1.77 at 16° from c, with a root mean square of 2.01.", "The resistivity times λ is 19.8 × 10⁻¹⁶ Ω m² at 12° from the normal to the bc plane, 29.1 along b and 32.7 at 12° from c, with a harmonic mean of 26.0.", "The mean plasma frequency is 1.26 eV for the majority spin and 1.57 eV for the minority spin, which add in squares. In these sums the two spins have 0.25 and 0.26 states per eV and atom, with root-mean-square velocities of 1.78 and 2.15 × 10⁵ m/s. With one relaxation time, the current's spin polarisation is 22%, in favour of the minority spin.", "The remaining notes are on the crystal's structure and ground state.", "The magnetic order is undecided, since the lowest states are too close to rank with confidence."]}, "run_times": {"this_property": ["r²SCAN single point with band energies, 6 runs (12 atoms, 560 k-points, spin-polarised): from 43 s (bands at 136 k-points) to 62 s (bands at 320 k-points) on 16 vCPUs (AMD EPYC), summing to 5.6 min.", "BoltzTraP2, band interpolation and Boltzmann transport, 3 runs (12 atoms): from 4 s (12 bands, 136 irreducible k-points) to 8 s (12 bands, 950 irreducible k-points) on 4 vCPUs (AMD EPYC), summing to 16 s.", "Together these used 91 vCPU-minutes."]}}